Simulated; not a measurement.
{"material": "Fm-3m K₂SiF₆(110) on Fd-3m La₂Hf₂O₇(110)", "family": "junctions of semiconductors and insulators", "design": {"substrate": "La2Hf2O7", "film": "K2SiF6", "fit": 1}, "method": "One abrupt interface between two stoichiometric slabs in vacuum, at 0 K, with the film strained to the substrate. Indices are on the axes of each space group's standard setting. Each crystal was relaxed beforehand in r²SCAN+rVV10 in VASP. The learned potential PET-MAD ranked its faces and endings, and with D3 chose the arrangement, and but for magnetic metals and some other magnets set the film's thinning and inner displacements and each slab's far face, which DFT holds as they are. r²SCAN+rVV10 in our DFT code (PAW, 480 eV, dipole correction) relaxed up to 6 Å on each side of the interface, and the same atoms of each slab alone, for up to three pairs of endings. The values are those of the pair with the highest work of separation less the cost of its two cuts, which is the potential's less what the bare slabs gain in DFT. Band edges are those of the unstrained bulk crystals in HSE06, plus any spin–orbit shift from r²SCAN in VASP, lined up by the atoms' potentials in each slab's middle, and followed to the interface along any field there.", "check_against_measurements": {"summary": "The valence offsets were compared with published measurements on 103 pairs, whatever face was measured, and the conduction offsets on 40, many of them derived from measured gaps. They were 0.91 and 0.93 eV off (root mean square). Half of the valence offsets were within 0.38 eV, but 19 missed by over 1 eV, and the worst by 3.9 eV. Sorted afterwards, those with a face that is said to be made neutral by a partly filled plane, or with a warning of a field, did no better than predicting no change, and those with a gap of over 6 eV were about 1.2 eV off. The work and the dipole are unchecked. About a fifth of the library was added after this comparison: most of its magnets, ordered alloys and semimetals, every crystal of over 24 atoms, and those with Pr, Nd or a noble gas.", "properties": {"valence offset": {"bar": "missed, with a mean error in a change of 0.92 eV, against a bar of 0.35 and 1.76 for predicting no change", "least_change_taken_as_resolved": "0.95 eV"}, "conduction offset": {"bar": "missed, with a mean error in a change of 0.70 eV, against a bar of 0.35 and 1.42 for predicting no change", "least_change_taken_as_resolved": "0.95 eV"}}}, "known_limit": "Our DFT code often warns that a k-mesh, which is shifted off Γ, lacks the crystal's symmetry. For 107 bulk crystals with that warning, the HSE06 gaps were within 0.1 eV of VASP's. Its effect on the slabs is untested.", "warnings": ["Nothing tests how far the two crystals would react in time, or whether this interface could be grown. Other faces, endings or oxygen contents can give very different values."], "caution": "Some of these results are doubtful; see the notes after them.", "substrate": {"formula": "La2Hf2O7", "space_group": "Fd-3m", "lattice_lengths_A": [10.736, 10.736, 10.736], "face": "(110)", "cells_in_the_ending": 1, "outer_planes_before_relaxing": "O₂, LaHf at 0.3 Å, O₂ at 0.7 Å, La₂Hf₂O₆ at 2.2 Å (the cut goes through a plane of O₄, and leaves it partly filled, with O₂)", "on_the_relaxed_bare_face": "each element's outermost atom lies at a depth of 0.0 Å for O, 0.2 Å for La and 0.3 Å for Hf", "hse06_gap_eV": 5.9, "r2scan_rvv10_gap_without_spin_orbit_coupling_eV": 4.76, "spin_orbit_coupling_included": true, "bare_ionisation_energy_eV": 6.67, "bare_electron_affinity_eV": 0.77}, "film": {"formula": "K2SiF6", "space_group": "Fm-3m", "lattice_lengths_A": [7.905, 7.905, 7.905], "face": "(110)", "cells_in_the_ending": 1, "outer_planes_before_relaxing": "F₂, K₂SiF₂ at 1.2 Å, F₂ at 2.4 Å, F₂ at 2.8 Å", "on_the_relaxed_bare_face": "each element's outermost atom lies at a depth of 0.0 Å for F, 1.1 Å for Si and 1.2 Å for K", "note": "The lattice lengths are the unstrained crystal's, and the bare levels the strained film's.", "hse06_gap_eV": 10.2, "r2scan_rvv10_gap_without_spin_orbit_coupling_eV": 8.76, "spin_orbit_coupling_included": false, "bare_ionisation_energy_eV": 10.39, "bare_electron_affinity_eV": 0.19}, "fit": "2 cells of K₂SiF₆(110) on 1 of La₂Hf₂O₇(110), with [001] along [1-10], in 81.5 Å² and 236 atoms; the film is strained by −4.0% and −4.0% in the plane and +4.1% along its normal", "values": {"valence_offset_eV": -3.66, "conduction_offset_eV": 0.64, "work_of_separation_J_per_m2": 0.4, "shortest_distance_across_A": 2.49, "interface_dipole_eV": 0.06, "alignment": "straddling (type I), with the lower conduction edge in La₂Hf₂O₇ and the higher valence edge in La₂Hf₂O₇"}, "standard_errors": {}, "definitions": {"valence_offset_eV": "The film's valence edge less the substrate's.", "conduction_offset_eV": "The film's conduction edge less the substrate's.", "work_of_separation_J_per_m2": "The energy to part the interface into two relaxed slabs, with the film still strained.", "shortest_distance_across_A": "The shortest distance between an atom of the substrate and one of the film.", "interface_dipole_eV": "How far joining raises the film's levels against the substrate's, from where a common vacuum level puts them."}, "search": ["the learned potential PET-MAD, with D3's dispersion, relaxed 32 placings, and has a work of separation of 0.52 J/m² for this one", "La₂Hf₂O₇ ends, before relaxing and in one cell of its face, in O₂, LaHf at 0.3 Å, O₂ at 0.7 Å, La₂Hf₂O₆ at 2.2 Å (the cut goes through a plane of O₄, and leaves it partly filled, with O₂)", "K₂SiF₆ ends, before relaxing and in one cell of its face, in F₂, K₂SiF₂ at 1.2 Å, F₂ at 2.4 Å, F₂ at 2.8 Å"], "other_endings": [], "bonding": "shortest distance across 2.49 Å (F–La, the film's atom first); contacts within 1.17 times their covalent radii and 0.7 Å of both atoms' shortest: F–La 2.5 per nm² at 2.49–2.54 Å, K–O 2.5 per nm² at 2.61–2.69 Å", "structure": {"cell_A": [[7.592, 0.0, 0.0], [0.0, 10.736, 0.0], [0.0, 0.0, 56.0]], "symbols": "O O La Hf O O La La Hf Hf O O O O O O O O O O La La Hf Hf O O O O La La Hf Hf O O O O O O O O O O La La Hf Hf O O O O La La Hf Hf O O O O O O O O O O La La Hf Hf O O O O La La Hf Hf O O O O O O O O O O La La Hf Hf O O O O La La Hf Hf O O O O O O O O La Hf O O F F K K Si F F F F F F K K Si F F F F F F K K Si F F F F F F K K Si F F F F F F K K Si F F F F F F K K Si F F F F F F K K Si F F F F F F K K Si F F F F F F K K Si F F F F F F K K Si F F F F F F K K Si F F F F F F K K Si F F F F F F K K Si F F F F F F K K Si F F F F", "substrate_atoms": 110, "positions_from_the_learned_potential_A": [[5.9, 8.11, 7.56], [1.69, 8.11, 7.56], [3.79, 9.57, 7.77], [7.59, 9.23, 7.9], [1.48, 0.01, 8.12], [6.12, 0.01, 8.12], [1.92, 6.7, 9.53], [5.67, 6.7, 9.53], [1.8, 1.2, 9.72], [5.79, 1.2, 9.72], [3.79, 8.3, 9.58], [0.0, 5.51, 9.67], [0.0, 2.12, 9.65], [3.8, 0.72, 9.4], [0.0, 8.55, 9.71], [3.8, 5.18, 9.64], [1.58, 10.7, 11.22], [2.26, 2.7, 11.08], [5.34, 2.7, 11.08], [6.01, 10.7, 11.22], [7.59, 4.04, 11.38], [3.8, 9.26, 11.62], [7.59, 9.32, 11.61], [3.79, 4.1, 11.41], [6.01, 8.07, 11.89], [5.35, 5.36, 11.91], [2.24, 5.36, 11.91], [1.58, 8.07, 11.9], [5.69, 1.34, 13.43], [1.9, 1.34, 13.43], [5.69, 6.71, 13.43], [1.9, 6.71, 13.43], [7.59, 2.68, 13.43], [3.8, 10.74, 13.43], [3.8, 7.57, 13.43], [0.0, 5.85, 13.43], [3.8, 3.16, 13.43], [0.0, 10.26, 13.43], [5.35, 5.37, 14.99], [6.03, 8.05, 14.99], [1.56, 8.05, 14.99], [2.24, 5.37, 14.99], [3.8, 9.39, 15.33], [0.0, 4.03, 15.33], [3.8, 4.03, 15.33], [0.0, 9.39, 15.33], [2.24, 2.68, 15.67], [1.56, 10.74, 15.67], [6.03, 10.74, 15.67], [5.35, 2.68, 15.67], [1.9, 6.71, 17.23], [5.69, 6.71, 17.23], [1.9, 1.34, 17.23], [5.69, 1.34, 17.23], [3.8, 8.05, 17.23], [0.0, 5.37, 17.23], [0.0, 2.2, 17.23], [3.8, 0.48, 17.23], [0.0, 8.53, 17.23], [3.8, 4.89, 17.23], [1.56, 0.0, 18.78], [2.24, 2.68, 18.78], [5.35, 2.68, 18.78], [6.03, 0.0, 18.78], [0.0, 4.03, 19.12], [3.8, 9.39, 19.12], [0.0, 9.39, 19.12], [3.8, 4.03, 19.12], [6.03, 8.05, 19.46], [5.35, 5.37, 19.46], [2.24, 5.37, 19.46], [1.56, 8.05, 19.46], [5.65, 1.44, 21.03], [1.92, 1.42, 21.05], [5.71, 6.66, 21.02], [1.89, 6.67, 21.02], [7.58, 2.73, 21.07], [3.8, 10.73, 21.04], [3.8, 7.55, 21.0], [0.0, 5.84, 20.99], [3.79, 3.18, 21.04], [0.04, 10.33, 21.01], [5.33, 5.36, 22.54], [6.08, 8.16, 22.36], [1.6, 8.07, 22.55], [2.21, 5.39, 22.58], [3.92, 9.16, 22.82], [7.52, 4.11, 23.11], [3.78, 4.13, 23.09], [0.03, 9.36, 22.81], [2.2, 2.74, 23.31], [1.61, 10.73, 23.27], [6.0, 10.73, 23.24], [5.33, 2.73, 23.35], [1.9, 6.74, 24.84], [5.56, 6.47, 25.55], [1.79, 1.29, 24.71], [5.78, 1.24, 24.73], [3.94, 8.17, 24.89], [7.53, 5.53, 24.88], [7.56, 2.2, 24.84], [3.78, 0.93, 25.1], [7.57, 8.57, 24.71], [3.71, 5.1, 24.86], [1.49, 0.12, 26.36], [6.1, 10.71, 26.28], [3.65, 9.72, 26.62], [0.03, 9.28, 26.5], [6.27, 7.98, 27.15], [1.75, 8.18, 26.84], [4.14, 3.43, 48.44], [4.14, 0.5, 48.44], [6.06, 1.96, 47.21], [2.23, 1.97, 47.21], [4.14, 4.65, 47.31], [2.44, 10.02, 47.25], [5.85, 10.02, 47.26], [4.15, 0.46, 46.06], [4.15, 3.47, 46.06], [0.35, 0.78, 45.54], [0.35, 3.15, 45.55], [2.36, 4.65, 44.32], [5.93, 10.02, 44.32], [0.35, 1.97, 44.33], [6.26, 1.97, 44.33], [2.04, 1.97, 44.34], [0.35, 3.16, 43.14], [0.36, 0.77, 43.13], [4.14, 3.46, 42.56], [4.16, 0.47, 42.57], [6.12, 1.97, 41.36], [2.18, 1.96, 41.35], [4.15, 10.02, 41.35], [2.46, 4.64, 41.35], [5.83, 4.67, 41.35], [4.16, 0.47, 40.14], [4.14, 3.46, 40.14], [0.34, 0.78, 39.65], [0.36, 3.16, 39.66], [2.32, 10.03, 38.45], [5.98, 4.65, 38.44], [0.35, 1.97, 38.44], [6.26, 1.96, 38.44], [2.04, 1.98, 38.45], [0.36, 3.16, 37.23], [0.35, 0.78, 37.23], [4.14, 3.46, 36.74], [4.16, 0.47, 36.75], [6.12, 1.97, 35.54], [2.18, 1.96, 35.53], [4.15, 10.02, 35.53], [2.46, 10.01, 35.53], [5.83, 10.03, 35.54], [4.16, 0.47, 34.32], [4.14, 3.46, 34.32], [0.33, 0.85, 33.71], [0.33, 3.23, 33.64], [2.25, 10.01, 32.73], [6.0, 10.01, 32.72], [0.35, 2.02, 32.49], [6.25, 2.01, 32.45], [2.03, 2.01, 32.48], [0.36, 3.18, 31.23], [0.35, 0.8, 31.3], [4.07, 3.5, 30.45], [4.09, 0.53, 31.07], [6.07, 1.92, 29.64], [2.15, 1.98, 29.56], [4.08, 9.99, 30.0], [2.4, 10.0, 29.93], [5.76, 10.0, 29.91], [4.07, 0.39, 28.68], [4.4, 3.31, 28.08], [4.14, 8.8, 48.44], [4.14, 5.87, 48.44], [6.06, 7.33, 47.21], [2.23, 7.33, 47.21], [4.14, 10.02, 47.31], [2.44, 4.65, 47.25], [5.85, 4.65, 47.26], [4.15, 5.83, 46.06], [4.15, 8.84, 46.06], [0.35, 6.15, 45.54], [0.35, 8.52, 45.55], [2.36, 10.02, 44.32], [5.93, 4.65, 44.32], [0.35, 7.34, 44.33], [6.26, 7.33, 44.33], [2.04, 7.34, 44.34], [0.35, 8.53, 43.14], [0.36, 6.14, 43.13], [4.14, 8.83, 42.56], [4.16, 5.84, 42.57], [6.12, 7.34, 41.36], [2.18, 7.33, 41.35], [4.15, 4.65, 41.35], [2.46, 10.01, 41.35], [5.83, 10.03, 41.35], [4.16, 5.84, 40.14], [4.14, 8.83, 40.14], [0.34, 6.15, 39.65], [0.36, 8.52, 39.66], [2.32, 4.66, 38.45], [5.98, 10.02, 38.44], [0.35, 7.34, 38.44], [6.26, 7.32, 38.44], [2.04, 7.35, 38.45], [0.36, 8.53, 37.23], [0.35, 6.15, 37.23], [4.14, 8.83, 36.74], [4.16, 5.84, 36.75], [6.12, 7.34, 35.54], [2.18, 7.33, 35.53], [4.15, 4.65, 35.53], [2.46, 4.64, 35.53], [5.83, 4.67, 35.54], [4.16, 5.84, 34.32], [4.14, 8.83, 34.32], [0.34, 6.08, 33.71], [0.33, 8.46, 33.74], [2.41, 4.65, 32.54], [5.88, 4.65, 32.49], [0.36, 7.28, 32.53], [6.26, 7.28, 32.49], [2.04, 7.28, 32.54], [0.36, 8.48, 31.33], [0.37, 6.09, 31.3], [4.1, 8.85, 31.21], [4.04, 5.86, 30.27], [6.1, 7.32, 29.7], [1.98, 7.22, 29.42], [4.22, 4.6, 29.13], [2.55, 4.59, 28.92], [5.9, 4.64, 29.4], [4.4, 5.75, 27.87], [4.05, 8.72, 28.84]], "relaxed_positions_A": [[5.9, 8.11, 7.56], [1.69, 8.11, 7.56], [3.79, 9.57, 7.77], [7.59, 9.23, 7.9], [1.48, 0.01, 8.12], [6.12, 0.01, 8.12], [1.92, 6.7, 9.53], [5.67, 6.7, 9.53], [1.8, 1.2, 9.72], [5.79, 1.2, 9.72], [3.79, 8.3, 9.58], [0.0, 5.51, 9.67], [0.0, 2.12, 9.65], [3.8, 0.72, 9.4], [0.0, 8.55, 9.71], [3.8, 5.18, 9.64], [1.58, 10.7, 11.22], [2.26, 2.7, 11.08], [5.34, 2.7, 11.08], [6.01, 10.7, 11.22], [7.59, 4.04, 11.38], [3.8, 9.26, 11.62], [7.59, 9.32, 11.61], [3.79, 4.1, 11.41], [6.01, 8.07, 11.89], [5.35, 5.36, 11.91], [2.24, 5.36, 11.91], [1.58, 8.07, 11.9], [5.69, 1.34, 13.43], [1.9, 1.34, 13.43], [5.69, 6.71, 13.43], [1.9, 6.71, 13.43], [7.59, 2.68, 13.43], [3.8, 10.74, 13.43], [3.8, 7.57, 13.43], [0.0, 5.85, 13.43], [3.8, 3.16, 13.43], [0.0, 10.26, 13.43], [5.35, 5.37, 14.99], [6.03, 8.05, 14.99], [1.56, 8.05, 14.99], [2.24, 5.37, 14.99], [3.8, 9.39, 15.33], [0.0, 4.03, 15.33], [3.8, 4.03, 15.33], [0.0, 9.39, 15.33], [2.24, 2.68, 15.67], [1.56, 10.74, 15.67], [6.03, 10.74, 15.67], [5.35, 2.68, 15.67], [1.9, 6.71, 17.23], [5.69, 6.71, 17.23], [1.9, 1.34, 17.23], [5.69, 1.34, 17.23], [3.8, 8.05, 17.23], [0.0, 5.37, 17.23], [0.0, 2.2, 17.23], [3.8, 0.48, 17.23], [0.0, 8.53, 17.23], [3.8, 4.89, 17.23], [1.56, 0.0, 18.78], [2.24, 2.68, 18.78], [5.35, 2.68, 18.78], [6.03, 0.0, 18.78], [0.0, 4.03, 19.12], [3.8, 9.39, 19.12], [0.0, 9.39, 19.12], [3.8, 4.03, 19.12], [6.03, 8.05, 19.46], [5.35, 5.37, 19.46], [2.24, 5.37, 19.46], [1.56, 8.05, 19.46], [5.66, 1.43, 21.01], [1.93, 1.42, 21.02], [5.71, 6.66, 21.02], [1.89, 6.67, 21.01], [7.59, 2.73, 21.08], [3.8, 10.75, 21.04], [3.8, 7.55, 21.01], [0.0, 5.85, 21.0], [3.79, 3.19, 21.06], [0.03, 10.31, 21.02], [5.35, 5.37, 22.58], [6.07, 8.12, 22.43], [1.59, 8.06, 22.57], [2.22, 5.38, 22.58], [3.89, 9.19, 22.8], [7.55, 4.08, 23.1], [3.79, 4.13, 23.09], [0.02, 9.34, 22.81], [2.22, 2.74, 23.34], [1.6, 10.71, 23.28], [6.01, 10.72, 23.24], [5.34, 2.73, 23.36], [1.92, 6.74, 24.84], [5.63, 6.57, 25.34], [1.8, 1.28, 24.71], [5.78, 1.23, 24.72], [3.9, 8.22, 24.88], [7.59, 5.51, 24.88], [7.57, 2.17, 24.84], [3.79, 0.88, 25.08], [7.55, 8.55, 24.73], [3.75, 5.14, 24.86], [1.5, 0.13, 26.4], [6.11, 10.74, 26.31], [3.67, 9.71, 26.64], [0.03, 9.29, 26.51], [6.22, 8.0, 27.11], [1.73, 8.18, 26.89], [4.11, 3.42, 48.39], [4.11, 0.49, 48.39], [6.03, 1.95, 47.17], [2.2, 1.96, 47.16], [4.12, 4.64, 47.26], [2.41, 10.01, 47.2], [5.82, 10.01, 47.21], [4.12, 0.45, 46.01], [4.12, 3.46, 46.01], [0.32, 0.77, 45.5], [0.32, 3.14, 45.5], [2.33, 4.64, 44.27], [5.91, 10.01, 44.27], [0.32, 1.96, 44.28], [6.23, 1.96, 44.28], [2.01, 1.96, 44.29], [0.32, 3.15, 43.09], [0.33, 0.76, 43.09], [4.11, 3.45, 42.52], [4.13, 0.46, 42.52], [6.09, 1.96, 41.31], [2.15, 1.95, 41.3], [4.12, 10.01, 41.31], [2.44, 4.63, 41.3], [5.8, 4.66, 41.31], [4.13, 0.46, 40.1], [4.11, 3.45, 40.09], [0.31, 0.77, 39.61], [0.33, 3.15, 39.61], [2.29, 10.02, 38.4], [5.95, 4.64, 38.4], [0.32, 1.96, 38.4], [6.23, 1.95, 38.39], [2.01, 1.97, 38.4], [0.33, 3.15, 37.19], [0.32, 0.77, 37.19], [4.11, 3.45, 36.7], [4.13, 0.46, 36.7], [6.09, 1.96, 35.49], [2.15, 1.95, 35.49], [4.12, 10.01, 35.49], [2.44, 10.0, 35.48], [5.8, 10.02, 35.49], [4.13, 0.46, 34.28], [4.11, 3.45, 34.28], [0.3, 0.84, 33.74], [0.31, 3.22, 33.66], [2.21, 10.01, 32.7], [6.0, 10.01, 32.67], [0.31, 2.0, 32.5], [6.22, 2.0, 32.48], [2.0, 1.99, 32.51], [0.32, 3.16, 31.25], [0.31, 0.78, 31.32], [4.04, 3.46, 30.55], [4.09, 0.52, 31.11], [6.08, 1.89, 29.49], [2.11, 1.95, 29.5], [4.07, 9.98, 30.03], [2.38, 10.0, 29.98], [5.75, 9.99, 29.95], [4.05, 0.38, 28.72], [4.24, 3.29, 28.18], [4.11, 8.79, 48.39], [4.11, 5.86, 48.39], [6.03, 7.32, 47.17], [2.2, 7.32, 47.16], [4.12, 10.01, 47.26], [2.41, 4.64, 47.2], [5.82, 4.64, 47.21], [4.12, 5.82, 46.01], [4.12, 8.83, 46.01], [0.32, 6.14, 45.5], [0.32, 8.51, 45.5], [2.33, 10.01, 44.27], [5.91, 4.64, 44.27], [0.32, 7.33, 44.28], [6.23, 7.32, 44.28], [2.01, 7.33, 44.29], [0.32, 8.52, 43.09], [0.33, 6.13, 43.09], [4.11, 8.82, 42.52], [4.13, 5.83, 42.52], [6.09, 7.33, 41.31], [2.15, 7.32, 41.3], [4.12, 4.64, 41.31], [2.44, 10.0, 41.3], [5.8, 10.02, 41.31], [4.13, 5.83, 40.1], [4.11, 8.82, 40.09], [0.31, 6.14, 39.61], [0.33, 8.51, 39.61], [2.29, 4.65, 38.4], [5.95, 10.0, 38.4], [0.32, 7.33, 38.4], [6.23, 7.31, 38.39], [2.01, 7.34, 38.4], [0.33, 8.52, 37.19], [0.32, 6.14, 37.19], [4.11, 8.82, 36.7], [4.13, 5.83, 36.7], [6.09, 7.33, 35.49], [2.15, 7.32, 35.49], [4.12, 4.64, 35.49], [2.44, 4.63, 35.48], [5.8, 4.66, 35.49], [4.13, 5.83, 34.28], [4.11, 8.82, 34.28], [0.31, 6.07, 33.72], [0.3, 8.46, 33.76], [2.37, 4.64, 32.45], [5.85, 4.63, 32.4], [0.32, 7.27, 32.54], [6.23, 7.27, 32.52], [2.01, 7.28, 32.56], [0.33, 8.47, 31.35], [0.34, 6.09, 31.31], [4.08, 8.85, 31.25], [4.02, 5.81, 30.43], [6.06, 7.28, 29.62], [1.98, 7.2, 29.38], [4.15, 4.58, 29.24], [2.46, 4.58, 29.14], [5.83, 4.59, 29.46], [4.28, 5.76, 28.04], [4.03, 8.72, 28.89]], "largest_force_eV_per_A": 0.179}, "notes_on_the_results": {"warnings": ["La₂Hf₂O₇'s bare levels, and so the dipole, are those of its partly filled plane, and may be far from a real surface's. So may the line-up, where the crystals hardly bond."]}, "run_times": ["structure search with the learned potential PET-MAD and D3 (236 atoms): 978 s on 16 vCPUs (AMD EPYC).", "r²SCAN+rVV10 potentials and edges of a bulk crystal in our DFT code, 2 runs (9 to 22 atoms): 5 to 9 s each on 16 vCPUs (AMD EPYC).", "HSE06 band edges of a bulk crystal in our DFT code (22 atoms): 20 s on 60 vCPUs (AMD EPYC).", "HSE06 band edges of a bulk crystal in our DFT code (9 atoms): 10 s on 16 vCPUs (AMD EPYC).", "r²SCAN+rVV10 relaxation of a slab in our DFT code, 3 runs (110 to 236 atoms): 87 to 1,352 s each on 16 vCPUs (Intel Xeon).", "r²SCAN+rVV10 single point of a slab in our DFT code, 3 runs (110 to 236 atoms): 104 to 321 s each on 16 vCPUs (Intel Xeon)."]}